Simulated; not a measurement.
{"material": "F-43m GaP(110) on I-42d AgGaS₂(110)", "family": "junctions of semiconductors and insulators", "design": {"substrate": "AgGaS2", "film": "GaP", "fit": 1}, "method": "One abrupt interface between two stoichiometric slabs in vacuum, at 0 K, with the film strained to the substrate. Indices are on the axes of each space group's standard setting. Each crystal was relaxed beforehand in r²SCAN+rVV10 in VASP. The learned potential PET-MAD ranked its faces and endings, and with D3 chose the arrangement, and but for magnetic metals and some other magnets set the film's thinning and inner displacements and each slab's far face, which DFT holds as they are. r²SCAN+rVV10 in our DFT code (PAW, 480 eV, dipole correction) relaxed up to 6 Å on each side of the interface, and the same atoms of each slab alone, for up to three pairs of endings. The values are those of the pair with the highest work of separation less the cost of its two cuts, which is the potential's less what the bare slabs gain in DFT. Band edges are those of the unstrained bulk crystals in HSE06, plus any spin–orbit shift from r²SCAN in VASP, lined up by the atoms' potentials in each slab's middle, and followed to the interface along any field there.", "check_against_measurements": {"summary": "The valence offsets were compared with published measurements on 103 pairs, whatever face was measured, and the conduction offsets on 40, many of them derived from measured gaps. They were 0.91 and 0.93 eV off (root mean square). Half of the valence offsets were within 0.38 eV, but 19 missed by over 1 eV, and the worst by 3.9 eV. Sorted afterwards, those with a face that is said to be made neutral by a partly filled plane, or with a warning of a field, did no better than predicting no change, and those with a gap of over 6 eV were about 1.2 eV off. The work and the dipole are unchecked. About a fifth of the library was added after this comparison: most of its magnets, ordered alloys and semimetals, every crystal of over 24 atoms, and those with Pr, Nd or a noble gas.", "properties": {"valence offset": {"bar": "missed, with a mean error in a change of 0.92 eV, against a bar of 0.35 and 1.76 for predicting no change", "least_change_taken_as_resolved": "0.95 eV"}, "conduction offset": {"bar": "missed, with a mean error in a change of 0.70 eV, against a bar of 0.35 and 1.42 for predicting no change", "least_change_taken_as_resolved": "0.95 eV"}}}, "known_limit": "Our DFT code often warns that a k-mesh, which is shifted off Γ, lacks the crystal's symmetry. For 107 bulk crystals with that warning, the HSE06 gaps were within 0.1 eV of VASP's. Its effect on the slabs is untested.", "warnings": ["Nothing tests how far the two crystals would react in time, or whether this interface could be grown. Other faces, endings or oxygen contents can give very different values."], "caution": "Some of these results are doubtful; see the notes after them.", "substrate": {"formula": "AgGaS2", "space_group": "I-42d", "lattice_lengths_A": [5.735, 5.735, 10.313], "face": "(110)", "cells_in_the_ending": 1, "outer_planes_before_relaxing": "AgGaS, S at 0.3 Å, AgGaS at 2.1 Å, S at 2.3 Å", "on_the_relaxed_bare_face": "each element's outermost atom lies at a depth of 0.0 Å for S, 1.0 Å for Ag and 1.0 Å for Ga", "hse06_gap_eV": 2.27, "r2scan_rvv10_gap_without_spin_orbit_coupling_eV": 1.56, "spin_orbit_coupling_included": true, "bare_ionisation_energy_eV": 6.52, "bare_electron_affinity_eV": 4.25}, "film": {"formula": "GaP", "space_group": "F-43m", "lattice_lengths_A": [5.434, 5.434, 5.434], "face": "(110)", "cells_in_the_ending": 1, "outer_planes_before_relaxing": "GaP, GaP at 1.9 Å", "on_the_relaxed_bare_face": "each element's outermost atom lies at a depth of 0.0 Å for P and 0.6 Å for Ga", "note": "The lattice lengths are the unstrained crystal's, and the bare levels the strained film's.", "hse06_gap_eV": 2.21, "r2scan_rvv10_gap_without_spin_orbit_coupling_eV": 1.79, "spin_orbit_coupling_included": true, "bare_ionisation_energy_eV": 5.73, "bare_electron_affinity_eV": 3.52}, "fit": "4 cells of GaP(110) on 2 of AgGaS₂(110), with [1-12] along [1-11], in 83.6 Å² and 168 atoms; the film is strained by +4.1% and −3.8% in the plane and +0.6% along its normal", "values": {"valence_offset_eV": 0.61, "conduction_offset_eV": 0.55, "work_of_separation_J_per_m2": 0.81, "shortest_distance_across_A": 2.19, "interface_dipole_eV": -0.18, "alignment": "staggered (type II), with the lower conduction edge in AgGaS₂ and the higher valence edge in GaP"}, "standard_errors": {}, "definitions": {"valence_offset_eV": "The film's valence edge less the substrate's.", "conduction_offset_eV": "The film's conduction edge less the substrate's.", "work_of_separation_J_per_m2": "The energy to part the interface into two relaxed slabs, with the film still strained.", "shortest_distance_across_A": "The shortest distance between an atom of the substrate and one of the film.", "interface_dipole_eV": "How far joining raises the film's levels against the substrate's, from where a common vacuum level puts them."}, "search": ["the learned potential PET-MAD, with D3's dispersion, relaxed 32 placings, and has a work of separation of 0.79 J/m² for this one", "AgGaS₂ ends, before relaxing and in one cell of its face, in AgGaS, S at 0.3 Å, AgGaS at 2.1 Å, S at 2.3 Å", "GaP ends, before relaxing and in one cell of its face, in GaP, GaP at 1.9 Å"], "other_endings": [], "bonding": "shortest distance across 2.19 Å (P–S, the film's atom first); contacts within 1.17 times their covalent radii and 0.7 Å of both atoms' shortest: P–S 1.2 per nm² at 2.19 Å, Ga–S 3.6 per nm² at 2.26–2.44 Å, P–Ga 1.2 per nm² at 2.32 Å, P–Ag 2.4 per nm² at 2.40 Å, Ga–Ga 1.2 per nm² at 2.41 Å", "structure": {"cell_A": [[6.56, 0.0, 0.0], [-3.094, 12.75, 0.0], [0.0, 0.0, 53.76]], "symbols": "S Ag Ga S S Ag Ga S S Ag Ga S S Ag Ga S S Ag Ga S S Ag Ga S S Ag Ga S S Ag Ga S S Ag Ga S S Ag Ga S S Ag Ga S S Ag Ga S S Ag Ga S S Ag Ga S S Ag Ga S S Ag Ga S S Ag Ga S S Ag Ga S S Ag Ga S S Ag Ga S S Ag Ga S S Ag Ga S Ga P Ga P Ga P Ga P Ga P Ga P Ga P Ga P Ga P Ga P Ga P Ga P Ga P Ga P Ga P Ga P Ga P Ga P Ga P Ga P Ga P Ga P Ga P Ga P Ga P Ga P Ga P Ga P Ga P Ga P Ga P Ga P Ga P Ga P Ga P Ga P Ga P Ga P Ga P Ga P", "substrate_atoms": 88, "positions_from_the_learned_potential_A": [[2.85, 5.71, 6.65], [2.27, 3.53, 7.62], [6.1, 0.16, 7.68], [0.04, 2.32, 7.3], [-0.56, 5.52, 9.07], [0.41, 12.63, 8.95], [5.77, 3.25, 9.19], [3.64, 2.44, 9.41], [0.32, 2.53, 11.08], [6.54, 0.02, 11.25], [2.5, 3.18, 11.24], [2.63, 5.46, 11.35], [3.42, 2.27, 13.1], [-0.77, 3.19, 13.26], [3.28, -0.0, 13.26], [-0.44, 5.7, 13.41], [2.84, 5.7, 15.13], [2.51, 3.19, 15.29], [0.0, 0.0, 15.29], [0.14, 2.27, 15.44], [-0.63, 5.46, 17.16], [3.28, 0.0, 17.31], [-0.77, 3.19, 17.31], [3.61, 2.51, 17.47], [0.33, 2.51, 19.19], [0.0, 0.0, 19.34], [2.51, 3.19, 19.34], [2.65, 5.46, 19.49], [3.42, 2.27, 21.21], [-0.77, 3.19, 21.37], [3.28, -0.0, 21.37], [-0.44, 5.7, 21.52], [2.88, 5.7, 23.28], [2.61, 3.18, 23.45], [6.51, 0.01, 23.34], [0.24, 2.25, 23.53], [-0.24, 5.42, 25.02], [0.38, 12.73, 25.5], [-0.61, 3.22, 25.41], [3.82, 2.48, 25.59], [0.63, 2.6, 27.25], [0.09, 0.01, 27.52], [2.97, 3.32, 27.51], [3.5, 5.49, 27.58], [1.3, 12.08, 6.65], [0.72, 9.91, 7.62], [4.55, 6.54, 7.68], [-1.5, 8.69, 7.3], [-2.11, 11.9, 9.07], [1.96, 6.26, 8.95], [4.22, 9.62, 9.19], [2.09, 8.81, 9.41], [-1.23, 8.91, 11.08], [4.99, 6.39, 11.25], [0.95, 9.56, 11.24], [1.08, 11.84, 11.35], [1.88, 8.64, 13.1], [-2.32, 9.56, 13.26], [1.73, 6.38, 13.26], [-1.99, 12.07, 13.41], [1.29, 12.07, 15.13], [0.96, 9.56, 15.29], [-1.55, 6.38, 15.29], [-1.4, 8.64, 15.44], [-2.18, 11.83, 17.16], [1.73, 6.38, 17.31], [4.24, 9.56, 17.31], [2.07, 8.89, 17.47], [-1.21, 8.89, 19.19], [-1.55, 6.38, 19.34], [0.96, 9.56, 19.34], [1.1, 11.83, 19.49], [1.88, 8.64, 21.21], [-2.32, 9.56, 21.37], [1.73, 6.38, 21.37], [-1.99, 12.07, 21.52], [1.25, 12.08, 23.25], [0.79, 9.56, 23.27], [-1.52, 6.39, 23.4], [-1.54, 8.67, 23.68], [-2.32, 11.84, 25.23], [2.29, 6.53, 25.66], [3.9, 9.62, 25.45], [1.73, 9.01, 25.59], [-1.4, 8.64, 27.35], [-0.04, 6.39, 27.25], [0.73, 9.75, 27.64], [-0.4, 11.78, 27.64], [-0.66, 9.76, 46.53], [-1.0, 12.02, 47.11], [-0.09, 12.72, 45.04], [-2.01, 8.72, 44.95], [-0.95, 9.54, 43.01], [-1.12, 11.92, 43.05], [-0.09, 12.72, 41.09], [-2.01, 8.72, 41.09], [-0.96, 9.53, 39.16], [-1.14, 11.9, 39.16], [-0.09, 12.72, 37.23], [-2.01, 8.72, 37.23], [-0.96, 9.53, 35.3], [-1.14, 11.9, 35.3], [-0.03, 12.68, 33.38], [-2.0, 8.73, 33.3], [-0.92, 9.54, 31.33], [-1.01, 11.9, 31.42], [0.24, 12.72, 29.59], [4.38, 8.58, 29.38], [1.75, 6.57, 46.53], [1.41, 8.83, 47.11], [2.32, 9.53, 45.04], [0.4, 5.53, 44.95], [1.47, 6.35, 43.01], [1.29, 8.73, 43.05], [2.32, 9.53, 41.09], [0.4, 5.53, 41.09], [1.46, 6.34, 39.16], [1.27, 8.72, 39.16], [2.32, 9.53, 37.23], [0.4, 5.53, 37.23], [1.46, 6.34, 35.3], [1.27, 8.72, 35.3], [2.33, 9.53, 33.37], [0.36, 5.54, 33.38], [1.33, 6.35, 31.41], [1.29, 8.72, 31.42], [2.24, 9.67, 29.51], [0.29, 5.57, 29.48], [4.16, 3.38, 46.53], [3.83, 5.64, 47.11], [4.73, 6.35, 45.04], [2.82, 2.35, 44.95], [3.88, 3.17, 43.01], [3.7, 5.55, 43.05], [4.74, 6.34, 41.09], [2.82, 2.34, 41.09], [3.87, 3.15, 39.16], [3.68, 5.53, 39.16], [4.74, 6.34, 37.23], [2.82, 2.34, 37.23], [3.87, 3.15, 35.3], [3.68, 5.53, 35.3], [4.7, 6.35, 33.37], [2.81, 2.31, 33.39], [3.88, 3.15, 31.49], [3.54, 5.49, 31.52], [4.56, 6.16, 29.57], [2.84, 2.31, 29.58], [0.02, 0.2, 46.53], [-0.32, 2.45, 47.11], [0.59, 3.16, 45.04], [2.14, 11.91, 44.95], [3.2, 12.73, 43.01], [-0.44, 2.36, 43.05], [0.59, 3.15, 41.09], [2.14, 11.9, 41.09], [3.19, 12.72, 39.16], [-0.46, 2.34, 39.16], [0.59, 3.15, 37.23], [2.14, 11.9, 37.23], [3.19, 12.72, 35.3], [-0.46, 2.34, 35.3], [0.6, 3.17, 33.37], [2.2, 11.9, 33.37], [3.33, 12.72, 31.48], [-0.46, 2.33, 31.45], [0.63, 3.26, 29.61], [2.45, 12.02, 29.52]], "relaxed_positions_A": [[2.85, 5.71, 6.65], [2.27, 3.53, 7.62], [6.1, 0.16, 7.68], [0.04, 2.32, 7.3], [-0.56, 5.52, 9.07], [0.41, 12.63, 8.95], [5.77, 3.25, 9.19], [3.64, 2.44, 9.41], [0.32, 2.53, 11.08], [6.54, 0.02, 11.25], [2.5, 3.18, 11.24], [2.63, 5.46, 11.35], [3.42, 2.27, 13.1], [-0.77, 3.19, 13.26], [3.28, 0.0, 13.26], [-0.44, 5.7, 13.41], [2.84, 5.7, 15.13], [2.51, 3.19, 15.29], [0.0, 0.0, 15.29], [0.14, 2.27, 15.44], [-0.63, 5.46, 17.16], [3.28, 0.0, 17.31], [-0.77, 3.19, 17.31], [3.61, 2.51, 17.47], [0.33, 2.51, 19.19], [0.0, 0.0, 19.34], [2.51, 3.19, 19.34], [2.65, 5.46, 19.49], [3.42, 2.27, 21.21], [-0.77, 3.19, 21.37], [3.28, 0.0, 21.37], [-0.44, 5.7, 21.52], [2.88, 5.7, 23.27], [2.62, 3.18, 23.46], [6.51, -0.0, 23.35], [0.24, 2.24, 23.52], [-0.24, 5.42, 25.01], [0.42, 12.7, 25.53], [-0.61, 3.22, 25.41], [3.83, 2.47, 25.59], [0.63, 2.59, 27.25], [0.07, -0.0, 27.51], [2.98, 3.31, 27.5], [3.51, 5.48, 27.59], [1.3, 12.08, 6.65], [0.72, 9.91, 7.62], [4.55, 6.54, 7.68], [-1.5, 8.69, 7.3], [-2.11, 11.9, 9.07], [1.96, 6.26, 8.95], [4.22, 9.62, 9.19], [2.09, 8.81, 9.41], [-1.23, 8.91, 11.08], [4.99, 6.39, 11.25], [0.95, 9.56, 11.24], [1.08, 11.84, 11.35], [1.88, 8.64, 13.1], [-2.32, 9.56, 13.26], [1.73, 6.38, 13.26], [-1.99, 12.07, 13.41], [1.29, 12.07, 15.13], [0.96, 9.56, 15.29], [-1.55, 6.38, 15.29], [-1.4, 8.64, 15.44], [-2.18, 11.83, 17.16], [1.73, 6.38, 17.31], [4.24, 9.56, 17.31], [2.07, 8.89, 17.47], [-1.21, 8.89, 19.19], [-1.55, 6.38, 19.34], [0.96, 9.56, 19.34], [1.1, 11.83, 19.49], [1.88, 8.64, 21.21], [-2.32, 9.56, 21.37], [1.73, 6.38, 21.37], [-1.99, 12.07, 21.52], [1.24, 12.08, 23.24], [0.8, 9.56, 23.29], [-1.52, 6.39, 23.41], [-1.54, 8.66, 23.68], [-2.33, 11.84, 25.23], [2.33, 6.53, 25.64], [3.9, 9.61, 25.46], [1.73, 9.0, 25.6], [-1.4, 8.62, 27.33], [0.02, 6.38, 27.24], [0.72, 9.75, 27.63], [-0.42, 11.77, 27.66], [-0.66, 9.76, 46.55], [-1.0, 12.01, 47.13], [-0.09, 12.72, 45.05], [-2.01, 8.72, 44.97], [-0.94, 9.54, 43.02], [-1.12, 11.92, 43.06], [-0.09, 12.71, 41.11], [-2.01, 8.71, 41.11], [-0.95, 9.53, 39.18], [-1.14, 11.9, 39.18], [-0.09, 12.71, 37.25], [-2.01, 8.71, 37.25], [-0.95, 9.53, 35.31], [-1.14, 11.9, 35.31], [-0.03, 12.68, 33.4], [-2.0, 8.73, 33.31], [-0.94, 9.53, 31.33], [-1.02, 11.9, 31.43], [0.23, 12.72, 29.6], [4.38, 8.58, 29.38], [1.75, 6.57, 46.55], [1.42, 8.83, 47.13], [2.32, 9.53, 45.05], [0.41, 5.53, 44.97], [1.47, 6.35, 43.02], [1.29, 8.73, 43.06], [2.33, 9.53, 41.11], [0.41, 5.52, 41.11], [1.46, 6.34, 39.18], [1.27, 8.71, 39.18], [2.33, 9.53, 37.25], [0.41, 5.52, 37.25], [1.46, 6.34, 35.31], [1.27, 8.71, 35.31], [2.32, 9.53, 33.38], [0.36, 5.54, 33.39], [1.32, 6.35, 31.42], [1.28, 8.72, 31.43], [2.23, 9.67, 29.5], [0.28, 5.58, 29.48], [4.17, 3.38, 46.55], [3.83, 5.64, 47.13], [4.74, 6.34, 45.05], [2.82, 2.34, 44.97], [3.88, 3.16, 43.02], [3.71, 5.54, 43.06], [4.74, 6.34, 41.11], [2.82, 2.34, 41.11], [3.88, 3.15, 39.18], [3.69, 5.52, 39.18], [4.74, 6.34, 37.25], [2.82, 2.34, 37.25], [3.88, 3.15, 35.31], [3.69, 5.52, 35.31], [4.7, 6.36, 33.38], [2.81, 2.31, 33.4], [3.88, 3.16, 31.5], [3.53, 5.49, 31.53], [4.55, 6.17, 29.58], [2.84, 2.31, 29.58], [0.02, 0.19, 46.55], [-0.32, 2.45, 47.13], [0.59, 3.16, 45.05], [2.14, 11.91, 44.97], [3.2, 12.73, 43.02], [-0.44, 2.36, 43.06], [0.6, 3.15, 41.11], [2.14, 11.9, 41.11], [3.19, 12.71, 39.18], [-0.46, 2.34, 39.18], [0.6, 3.15, 37.25], [2.14, 11.9, 37.25], [3.19, 12.71, 35.31], [-0.46, 2.34, 35.31], [0.6, 3.18, 33.38], [2.2, 11.9, 33.38], [3.33, 12.72, 31.49], [-0.46, 2.34, 31.45], [0.62, 3.26, 29.59], [2.44, 12.02, 29.52]], "largest_force_eV_per_A": 0.021}, "notes_on_the_results": {"warnings": ["The joined cell has rearranged, moving an atom of Ag in AgGaS₂ by 1.6 Å, and another search could end elsewhere."]}, "run_times": ["structure search with the learned potential PET-MAD and D3 (168 atoms): 354 s on 16 vCPUs (AMD EPYC).", "r²SCAN+rVV10 potentials and edges of a bulk crystal in our DFT code, 2 runs (2 to 8 atoms): 3 to 6 s each on 16 vCPUs (AMD EPYC).", "HSE06 band edges of a bulk crystal in our DFT code, 2 runs (2 to 8 atoms): 8 to 11 s each on 16 vCPUs (AMD EPYC, Intel Xeon).", "r²SCAN+rVV10 relaxation of a slab in our DFT code, 3 runs (80 to 168 atoms): 38 to 366 s each on 16 vCPUs (AMD EPYC).", "r²SCAN+rVV10 single point of a slab in our DFT code, 3 runs (80 to 168 atoms): 33 to 171 s each on 16 vCPUs (AMD EPYC)."]}